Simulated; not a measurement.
{"series": "Diffusion of Ta in place of Al, with one Al vacancy, along grain boundaries of RhAl (CsCl type)", "what_changes": "the boundary", "about": "These values are gathered from the members' own records, and the series may have further members that aren't given here. A pair of members is compared in the methods that have both. The methods disagree on it if two put it in opposite orders, each by more than any stated margin, and it's otherwise too close to tell if one is within that margin. Signs are counted likewise. A percentage is null where the mean size is within the margin. Agreement between methods doesn't show that they're right.", "quantities": [{"quantity": "migration barrier in the easiest direction, in eV", "methods_and_checks": ["r²SCAN forms and saddles in the DFT code, from a learned potential's search, with the other methods as single points on those structures, scaled to their own lattices. They're at 0 K, with one defect in a small periodic cell. Each migration barrier counts from the lowest state in its own cell, so a boundary that binds the mover can have a higher one than the crystal and still carry more. A migration barrier leaves out the cost of forming the defect. Antisites weren't sought beside a guest, while one of the host's own defects stands for any small group that was found with that atom less or more. Too few measurements could be compared to pass or fail our migration barriers in conducting compounds. The mean error of r²SCAN was 1.56 eV for 3 loosely measured activation energies of guests in films of TiN (205% of their size, with all of ours too high). Such measurements disagree widely, and a film may have open gaps between its grains."], "members": [{"member": "Σ3 (112)[1-10] symmetric tilt boundary", "note": "For Ta in place of Al, with one Al vacancy, at the boundary: at its highest point along [1-10] the two sides have sheared by 0.4 Å, which one defect couldn't do to a wide boundary, so that barrier may depend on the cell's width.", "r²SCAN": 2.65, "PBEsol": 2.56, "RPBE": 2.32}, {"member": "Σ5 (310)[001] symmetric tilt boundary", "r²SCAN": 2.49, "PBEsol": 2.47, "RPBE": 2.23}, {"member": "Σ3 (111)[1-10] symmetric tilt boundary", "r²SCAN": 3.28, "PBEsol": 3.33, "RPBE": 2.91}], "agreement": {"margin": 0.05, "all methods": {"on_each_member's_sign": {"agree": 3, "disagree": 0}, "on_each_pair's_order": {"agree": 3, "disagree": 0}}, "PBEsol against r²SCAN": {"on_each_member's_sign": {"agree": 3, "disagree": 0}, "on_each_pair's_order": {"agree": 3, "disagree": 0}, "mean_difference": -0.02, "mean_absolute_difference_as_percent_of_the_mean_size": 1.9, "mean_absolute_difference_in_changes_between_members_as_percent_of_their_mean_size": 17.7}, "RPBE against r²SCAN": {"on_each_member's_sign": {"agree": 3, "disagree": 0}, "on_each_pair's_order": {"agree": 3, "disagree": 0}, "mean_difference": -0.32, "mean_absolute_difference_as_percent_of_the_mean_size": 11.4, "mean_absolute_difference_in_changes_between_members_as_percent_of_their_mean_size": 13.9}}}, {"quantity": "segregation energy of the lowest state, in eV (negative where it's bound)", "methods_and_checks": ["r²SCAN forms and saddles in the DFT code, from a learned potential's search, with the other methods as single points on those structures, scaled to their own lattices. They're at 0 K, with one defect in a small periodic cell. Each migration barrier counts from the lowest state in its own cell, so a boundary that binds the mover can have a higher one than the crystal and still carry more. A migration barrier leaves out the cost of forming the defect. Antisites weren't sought beside a guest, while one of the host's own defects stands for any small group that was found with that atom less or more. Too few measurements could be compared to pass or fail our migration barriers in conducting compounds. The mean error of r²SCAN was 1.56 eV for 3 loosely measured activation energies of guests in films of TiN (205% of their size, with all of ours too high). Such measurements disagree widely, and a film may have open gaps between its grains. "], "members": [{"member": "Σ3 (112)[1-10] symmetric tilt boundary", "note": "For Ta in place of Al, with one Al vacancy, at the boundary: at its highest point along [1-10] the two sides have sheared by 0.4 Å, which one defect couldn't do to a wide boundary, so that barrier may depend on the cell's width.", "r²SCAN": -0.43, "PBEsol": -0.43, "RPBE": -0.35}, {"member": "Σ5 (310)[001] symmetric tilt boundary", "r²SCAN": -1.3, "PBEsol": -1.31, "RPBE": -1.08}, {"member": "Σ3 (111)[1-10] symmetric tilt boundary", "r²SCAN": -1.55, "PBEsol": -1.69, "RPBE": -1.35}], "agreement": {"margin": 0.05, "all methods": {"on_each_member's_sign": {"agree": 3, "disagree": 0}, "on_each_pair's_order": {"agree": 3, "disagree": 0}}, "PBEsol against r²SCAN": {"on_each_member's_sign": {"agree": 3, "disagree": 0}, "on_each_pair's_order": {"agree": 3, "disagree": 0}, "mean_difference": -0.05, "mean_absolute_difference_as_percent_of_the_mean_size": 4.6, "mean_absolute_difference_in_changes_between_members_as_percent_of_their_mean_size": 12.5}, "RPBE against r²SCAN": {"on_each_member's_sign": {"agree": 3, "disagree": 0}, "on_each_pair's_order": {"agree": 3, "disagree": 0}, "mean_difference": 0.167, "mean_absolute_difference_as_percent_of_the_mean_size": 15.2, "mean_absolute_difference_in_changes_between_members_as_percent_of_their_mean_size": 12.5}}}, {"quantity": "migration barrier in the easiest direction less the perfect crystal's, in eV", "methods_and_checks": ["r²SCAN forms and saddles in the DFT code, from a learned potential's search, with the other methods as single points on those structures, scaled to their own lattices. They're at 0 K, with one defect in a small periodic cell. Each migration barrier counts from the lowest state in its own cell, so a boundary that binds the mover can have a higher one than the crystal and still carry more. A migration barrier leaves out the cost of forming the defect. Antisites weren't sought beside a guest, while one of the host's own defects stands for any small group that was found with that atom less or more. Too few measurements could be compared to pass or fail our migration barriers in conducting compounds. The mean error of r²SCAN was 1.56 eV for 3 loosely measured activation energies of guests in films of TiN (205% of their size, with all of ours too high). Such measurements disagree widely, and a film may have open gaps between its grains."], "members": [{"member": "Σ3 (112)[1-10] symmetric tilt boundary", "note": "For Ta in place of Al, with one Al vacancy, at the boundary: at its highest point along [1-10] the two sides have sheared by 0.4 Å, which one defect couldn't do to a wide boundary, so that barrier may depend on the cell's width.", "r²SCAN": -0.95, "PBEsol": -0.92, "RPBE": -0.91}, {"member": "Σ5 (310)[001] symmetric tilt boundary", "r²SCAN": -1.1, "PBEsol": -1.01, "RPBE": -1.0}, {"member": "Σ3 (111)[1-10] symmetric tilt boundary", "r²SCAN": -0.31, "PBEsol": -0.15, "RPBE": -0.32}], "agreement": {"margin": 0.05, "all methods": {"on_each_member's_sign": {"agree": 3, "disagree": 0}, "on_each_pair's_order": {"agree": 3, "disagree": 0}}, "PBEsol against r²SCAN": {"on_each_member's_sign": {"agree": 3, "disagree": 0}, "on_each_pair's_order": {"agree": 3, "disagree": 0}, "mean_difference": 0.0933, "mean_absolute_difference_as_percent_of_the_mean_size": 11.9, "mean_absolute_difference_in_changes_between_members_as_percent_of_their_mean_size": 16.5}, "RPBE against r²SCAN": {"on_each_member's_sign": {"agree": 3, "disagree": 0}, "on_each_pair's_order": {"agree": 3, "disagree": 0}, "mean_difference": 0.0433, "mean_absolute_difference_as_percent_of_the_mean_size": 6.4, "mean_absolute_difference_in_changes_between_members_as_percent_of_their_mean_size": 13.9}}}, {"quantity": "activation energy of that mover's dilute flux in the easiest direction less the perfect crystal's, in eV (with the segregation energy counted)", "methods_and_checks": ["r²SCAN forms and saddles in the DFT code, from a learned potential's search, with the other methods as single points on those structures, scaled to their own lattices. They're at 0 K, with one defect in a small periodic cell. Each migration barrier counts from the lowest state in its own cell, so a boundary that binds the mover can have a higher one than the crystal and still carry more. A migration barrier leaves out the cost of forming the defect. Antisites weren't sought beside a guest, while one of the host's own defects stands for any small group that was found with that atom less or more. Too few measurements could be compared to pass or fail our migration barriers in conducting compounds. The mean error of r²SCAN was 1.56 eV for 3 loosely measured activation energies of guests in films of TiN (205% of their size, with all of ours too high). Such measurements disagree widely, and a film may have open gaps between its grains. "], "members": [{"member": "Σ3 (112)[1-10] symmetric tilt boundary", "note": "For Ta in place of Al, with one Al vacancy, at the boundary: at its highest point along [1-10] the two sides have sheared by 0.4 Å, which one defect couldn't do to a wide boundary, so that barrier may depend on the cell's width.", "r²SCAN": -1.37, "PBEsol": -1.35, "RPBE": -1.26}, {"member": "Σ5 (310)[001] symmetric tilt boundary", "r²SCAN": -2.4, "PBEsol": -2.32, "RPBE": -2.08}, {"member": "Σ3 (111)[1-10] symmetric tilt boundary", "r²SCAN": -1.87, "PBEsol": -1.84, "RPBE": -1.67}], "agreement": {"margin": 0.05, "all methods": {"on_each_member's_sign": {"agree": 3, "disagree": 0}, "on_each_pair's_order": {"agree": 3, "disagree": 0}}, "PBEsol against r²SCAN": {"on_each_member's_sign": {"agree": 3, "disagree": 0}, "on_each_pair's_order": {"agree": 3, "disagree": 0}, "mean_difference": 0.0433, "mean_absolute_difference_as_percent_of_the_mean_size": 2.3, "mean_absolute_difference_in_changes_between_members_as_percent_of_their_mean_size": 5.8}, "RPBE against r²SCAN": {"on_each_member's_sign": {"agree": 3, "disagree": 0}, "on_each_pair's_order": {"agree": 3, "disagree": 0}, "mean_difference": 0.21, "mean_absolute_difference_as_percent_of_the_mean_size": 11.2, "mean_absolute_difference_in_changes_between_members_as_percent_of_their_mean_size": 20.4}}}]}